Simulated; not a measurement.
{"series": "Paramagnetic pairs with a vacancy of O in rock-salt MgO, at the charge 0", "what_changes": "its partner (a small v is a vacancy)", "about": "These values are gathered from the members' own records, and the series may have further members that aren't given here. A pair of members is compared in the methods that have both. The methods disagree on it if two put it in opposite orders, each by more than any stated margin, and it's otherwise too close to tell if one is within that margin. Signs are counted likewise. A percentage is null where the mean size is within the margin. Agreement between methods doesn't show that they're right.", "quantities": [{"quantity": "the principal hyperfine coupling of ²⁵Mg, for the shell and along the axis where it's largest in HSE06, in MHz", "methods_and_checks": ["These are calculated by DFT in VASP, in HSE06, a dielectric-dependent PBE0, r²SCAN and PBEsol, all at HSE06's static structure, with no spin–orbit coupling. Even in the hybrids, a small isotropic part can be off by tens of per cent or more for that reason, as each record's tests on radicals show. Each cell has one k-point. For the same spin density a coupling goes as 1/S. Against measured couplings, HSE06's median error in size was 7% for nuclei other than transition-metal guests' own, which passed our check, and 39% for those, which missed it: d³ and d⁵ ions were too small, and the d⁷ and d⁸ ions of Co, Ni and Cu too large."], "members": [{"member": "B_Mg, S = 1/2", "HSE06": -28.9, "DD-PBE0": -28.3, "r²SCAN": -30.8, "PBEsol": -29.5}, {"member": "Ga_Mg, S = 1/2", "HSE06": -48.0, "DD-PBE0": -48.2, "r²SCAN": -49.6, "PBEsol": -45.0}, {"member": "Li_Mg, S = 1/2", "HSE06": -19.8, "DD-PBE0": -19.6, "r²SCAN": -19.2, "PBEsol": -20.7}, {"member": "N_O, S = 1/2", "HSE06": -16.9, "DD-PBE0": -16.7, "r²SCAN": -16.5, "PBEsol": -18.2}, {"member": "Na_Mg, S = 1/2", "HSE06": -19.6, "DD-PBE0": -19.4, "r²SCAN": -18.8, "PBEsol": -20.5}, {"member": "Sc_Mg, S = 1/2", "HSE06": -23.6, "DD-PBE0": -21.8, "r²SCAN": -28.1, "PBEsol": -29.5}, {"member": "Ti_Mg, S = 1", "note": "the PAW file's error in its metal's a is large", "HSE06": 4.79, "DD-PBE0": 4.7, "r²SCAN": 6.27, "PBEsol": 4.07}], "agreement": {"margin": 1.0, "all methods": {"on_each_member's_sign": {"agree": 7, "disagree": 0}, "on_each_pair's_order": {"agree": 19, "disagree": 0, "too_close_to_tell": 2}}, "DD-PBE0 against HSE06": {"on_each_member's_sign": {"agree": 7, "disagree": 0}, "on_each_pair's_order": {"agree": 20, "disagree": 0, "too_close_to_tell": 1}, "mean_difference": 0.387, "mean_absolute_difference_as_percent_of_the_mean_size": 2.0, "mean_absolute_difference_in_changes_between_members_as_percent_of_their_mean_size": 4.0}, "r²SCAN against HSE06": {"on_each_member's_sign": {"agree": 7, "disagree": 0}, "on_each_pair's_order": {"agree": 20, "disagree": 0, "too_close_to_tell": 1}, "mean_difference": -0.674, "mean_absolute_difference_as_percent_of_the_mean_size": 7.0, "mean_absolute_difference_in_changes_between_members_as_percent_of_their_mean_size": 13.7}, "PBEsol against HSE06": {"on_each_member's_sign": {"agree": 7, "disagree": 0}, "on_each_pair's_order": {"agree": 19, "disagree": 0, "too_close_to_tell": 2}, "mean_difference": -1.05, "mean_absolute_difference_as_percent_of_the_mean_size": 8.2, "mean_absolute_difference_in_changes_between_members_as_percent_of_their_mean_size": 15.2}}}, {"quantity": "the principal hyperfine coupling of ¹⁷O, for the shell and along the axis where it's largest in HSE06, in MHz", "methods_and_checks": ["These are calculated by DFT in VASP, in HSE06, a dielectric-dependent PBE0, r²SCAN and PBEsol, all at HSE06's static structure, with no spin–orbit coupling. Even in the hybrids, a small isotropic part can be off by tens of per cent or more for that reason, as each record's tests on radicals show. Each cell has one k-point. For the same spin density a coupling goes as 1/S. Against measured couplings, HSE06's median error in size was 7% for nuclei other than transition-metal guests' own, which passed our check, and 39% for those, which missed it: d³ and d⁵ ions were too small, and the d⁷ and d⁸ ions of Co, Ni and Cu too large."], "members": [{"member": "B_Mg, S = 1/2", "HSE06": -36.3, "DD-PBE0": -36.9, "r²SCAN": -38.4, "PBEsol": -35.7}, {"member": "Ga_Mg, S = 1/2", "HSE06": -75.6, "DD-PBE0": -76.3, "r²SCAN": -73.0, "PBEsol": -75.3}, {"member": "Li_Mg, S = 1/2", "HSE06": -24.9, "DD-PBE0": -25.1, "r²SCAN": -26.6, "PBEsol": -24.9}, {"member": "N_O, S = 1/2", "HSE06": -23.8, "DD-PBE0": -23.9, "r²SCAN": -25.5, "PBEsol": -23.9}, {"member": "Na_Mg, S = 1/2", "HSE06": -24.4, "DD-PBE0": -24.6, "r²SCAN": -26.1, "PBEsol": -24.2}, {"member": "Sc_Mg, S = 1/2", "HSE06": -18.9, "DD-PBE0": -18.8, "r²SCAN": -26.7, "PBEsol": -18.3}, {"member": "Ti_Mg, S = 1", "note": "the PAW file's error in its metal's a is large", "HSE06": -5.61, "DD-PBE0": -5.5, "r²SCAN": -9.17, "PBEsol": -5.38}], "agreement": {"margin": 1.0, "all methods": {"on_each_member's_sign": {"agree": 7, "disagree": 0}, "on_each_pair's_order": {"agree": 15, "disagree": 1, "too_close_to_tell": 5}}, "DD-PBE0 against HSE06": {"on_each_member's_sign": {"agree": 7, "disagree": 0}, "on_each_pair's_order": {"agree": 19, "disagree": 0, "too_close_to_tell": 2}, "mean_difference": -0.227, "mean_absolute_difference_as_percent_of_the_mean_size": 1.0, "mean_absolute_difference_in_changes_between_members_as_percent_of_their_mean_size": 1.6}, "r²SCAN against HSE06": {"on_each_member's_sign": {"agree": 7, "disagree": 0}, "on_each_pair's_order": {"agree": 16, "disagree": 1, "too_close_to_tell": 4}, "mean_difference": -2.28, "mean_absolute_difference_as_percent_of_the_mean_size": 10.1, "mean_absolute_difference_in_changes_between_members_as_percent_of_their_mean_size": 14.4}, "PBEsol against HSE06": {"on_each_member's_sign": {"agree": 7, "disagree": 0}, "on_each_pair's_order": {"agree": 18, "disagree": 0, "too_close_to_tell": 3}, "mean_difference": 0.261, "mean_absolute_difference_as_percent_of_the_mean_size": 1.0, "mean_absolute_difference_in_changes_between_members_as_percent_of_their_mean_size": 1.4}}}]}